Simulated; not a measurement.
{"reaction": "Rh(MeCp) + HCl → RhH(MeCp)Cl", "what": "Oxidative addition in the gas: the metal inserts into the Cl–H bond of HCl.", "abbreviations": {"MeCp": "methylcyclopentadienyl, C6H7"}, "about": "One reaction of two uncharged molecules in the gas. The first is a precursor for atomic layer or chemical vapour deposition, a fragment of one or the product of its earlier exchanges, and the other a co-reactant, etchant, by-product or radical that it may meet. Such reactions run where doses overlap, and are only analogues of those on a surface. The reaction was listed by rule, so the same pair may react faster in another way, and its molecules may never have been made. Each is taken as a monomer, though some, such as BH3 and many of Al's, dimerise. Formulas show which atoms are joined, and no multiple bonds.", "method": {"program": "PySCF 2.15.1, in Gaussian basis sets with density fitting. Elements beyond Kr have scalar-relativistic core potentials, and lighter ones no relativity.", "search": "The learned potential OrbMol-v2 searched each molecule's shapes, conformers and spins. It sought the path from random guesses with the bonds half made, and by drawing the free molecules together, and followed each saddle down on both sides. Isomers of one complex are taken to interconvert freely.", "structures": "The lowest few forms of each molecule and the lowest path's saddles were relaxed in ωB97X-D3(BJ), in def2-TZVP with def2-SVP on C and H. So were that path's intermediates, and the reactants' complex and the deepest one where the potential binds them by over 34 kJ/mol, in one whole spin. That functional also gave the harmonic vibrations (by finite differences), the dipoles, the Mayer bond orders and the Hirshfeld charges, whose free atoms are spherical, spin-restricted Hartree–Fock ones.", "energies": "Single points on those structures in def2-TZVPD, with no counterpoise correction. ωB97M-V is the main method, and each molecule has the spin that is lowest in it. Open shells are unrestricted, and so is a singlet saddle, pair's complex or molecule with a partly filled d shell, where ωB97X-D3(BJ) finds that lower. Those states were tested for stability only in that functional, from which the others start. The d⁰ molecules of Cr, Ru and Os were tested too, unless a doubt says otherwise, but are taken as open shells only where all four functionals prefer that by 8 kJ/mol or more, since exact exchange favours it. Other singlet molecules are restricted and untested. r²SCAN has no exact exchange, and usually puts barriers too low. Spin–orbit coupling is left out, but for the levels of free O, OH and halogen atoms, which are from separate first-order PBE0 runs in our DFT code.", "CCSD(T)": "On restricted Hartree–Fock orbitals with a frozen core, in def2-TZVPP, plus MP2's change on going to def2-QZVPP. It isn't extrapolated to a complete basis. Transition metals' outer s and p shells, and the d shells of Ga to Br and In to I, are correlated in these valence bases with no counterpoise correction, which overbinds their saddles and complexes (by up to 26 kJ/mol, or 39%, in a few tests in MP2).", "thermal_terms": "Ideal gases at 1 bar, of rigid rotors with unscaled harmonic vibrations, each in one conformer. The entropy of modes under about 100 cm⁻¹ is damped by Grimme's formula. All the methods share these terms.", "rates": "Transition-state theory from the free reactants over each saddle, with Eckart's tunnelling. That is in series with their meeting, as hard spheres 5 Å across, and with the products' parting, by detailed balance with such a meeting (or for a single product, with its falling apart at kT/h). They're forward rates, in the limit of high pressure, with any complex in a steady state. An error of 10 kJ/mol changes one eightfold at 300 °C. The shared entropies' error can be tenfold too, and isn't in the spread."}, "known_errors": ["Against measurements on small molecules, ωB97M-V missed three of our five marks. Its reaction enthalpies are off by 7 kJ/mol on average (8%) in 27 cases with no transition metal, which passed, and by 20 (24%) in 14 with one, which missed. Its 16 rates of abstraction are off threefold on average, which passed. Its 12 other rates are off twentyfold, and their changes between like cases by 106%, which missed. The worst are its only two of transition metals: Ti(NMe2)4 with NH3 is ten million times too slow, for no known reason, and Fe(CO)4 with H2, which changes spin, 20,000 times too fast. Its 20 activation energies are off by 7 kJ/mol (42%), which missed. In that order CCSD(T), which lacks that Ti case, is off by 6%, 16%, elevenfold, eightfold and 21%. Four more cases have no calculated rate. Nearly all the rates are of silanes and germanes, and none is of Mo, W, Ru, Rh or Ir, nor of an exchange between centres, a silylation, an addition to an oxo or a transfer of O.", "In 47 random cases with a rate, most of them small, a separate search from other random starts gave one over ten times higher in 1 (2%), by 300,000 times, and over ten times lower in 2.", "DFT refines only the potential's lowest saddle for a stage, unless that fails. "], "molecules": {"Rh(MeCp)": {"spin": "triplet", "other_spins_over_it_kJ_mol": {"singlet, as one determinant that mixes spins (⟨S²⟩ is 1.00 in ωB97M-V), so the pure spin's gap can be twice this": {"ωB97M-V": 26.9, "PW6B95-D3(BJ)": 24.5, "PBE0-D3(BJ)": 25.5, "r²SCAN-D4": 23.5}}, "charges_e": ["Rh +0.23"], "dipole_D": 1.52, "symmetry_number": 1}, "HCl": {"spin": "singlet", "reacting_bonds": ["Cl–H 1.28 Å, order 0.99"], "charges_e": ["Cl -0.13"], "dipole_D": 1.26, "symmetry_number": 1}, "RhH(MeCp)Cl": {"spin": "singlet", "reacting_bonds": ["Rh–Cl 2.26 Å, order 0.87", "Rh–H 1.55 Å, order 0.91"], "charges_e": ["Rh +0.30"], "dipole_D": 6.39, "symmetry_number": 1}}, "the_parted_bond_in_the_product": "Cl–H 2.67 Å, order 0.03", "reaction_enthalpy_at_298_K_kJ_mol": {"ωB97M-V": -184.7, "PW6B95-D3(BJ)": -192.3, "PBE0-D3(BJ)": -199.8, "r²SCAN-D4": -243.5, "CCSD(T)": -221.5, "range": "58.8 kJ/mol, 28% of their mean size", "signs": "agree"}, "of_which_zero_point_kJ_mol": 10.4, "reaction_entropy_at_298_K_J_mol_K": -152.2, "ωB97M-V_reaction_free_energy_at_1_bar_kJ_mol": {"100 °C": -127.5, "200 °C": -111.7, "300 °C": -95.8, "400 °C": -80.0}, "paths": [{"whole_spin": "singlet", "tries": 80, "path": "The lowest found. A lower one may exist.", "stages": [{"no_barrier": "On the potential the free reactants can fall together into the product with no barrier. ωB97X-D3(BJ) single points at 25 places on that approach, from +47 to -197 kJ/mol over those molecules in their lowest spins, show none over 4 kJ/mol, though one between two of them wouldn't show, and that functional and basis tend to bind more than ωB97M-V does."}]}, {"whole_spin": "triplet", "tries": 88, "path": "The lowest found. A lower one may exist.", "stages": [{"no_barrier": "On the potential the free reactants can fall together into the product with no barrier. ωB97X-D3(BJ) single points at 23 places on that approach, from +2 to -138 kJ/mol over those molecules in their lowest spins, show none over 4 kJ/mol, though one between two of them wouldn't show, and that functional and basis tend to bind more than ωB97M-V does."}], "lowest_complexes_found": [{"what": "the reactants' complex", "enthalpy_over_the_free_reactants_at_298_K_kJ_mol": {"ωB97M-V": -45.6, "PW6B95-D3(BJ)": -46.5, "PBE0-D3(BJ)": -52.6, "r²SCAN-D4": -67.2, "range": "21.6 kJ/mol, 41% of their mean size", "signs": "agree"}, "entropy_at_298_K_J_mol_K": -113.2, "parting": ["Cl–H 1.29 Å, order 0.95"], "forming": ["Rh–Cl 2.44 Å, order 0.37", "Rh–H 3.08 Å, order 0.00"], "charge_on_the_first_reactants_atoms_e": -0.16, "spin_on_them": 1.94}]}], "rates": {"whole_spin": "singlet", "no_saddle": "The methods enter only by the reaction's free energy, so their agreement says nothing of the rate's error.", "°C": [100, 200, 300, 400], "log10_rate_constant_cm3_per_molecule_and_s": {"hard spheres": [-9.4, -9.3, -9.3, -9.3]}, "ωB97M-V_log10_chance_per_collision": [0.0, 0.0, 0.0, 0.0], "ωB97M-V_limited_at_300_°C_by": "the reactants' meeting, so this is only a ceiling, and the need to line up can make the real rate far lower"}, "doubts": ["A single product has to lose its energy in collisions, so at a reactor's low pressure the rate can be far lower, or the product may fall apart in another way.", "Some of these results are doubtful; see the notes after them."], "notes_on_the_results": {"doubts": ["The rate is the singlet path's, which the reactants in their lowest spins can reach only by a change of spin. That crossing wasn't calculated, and can make it far slower."]}, "run_times": ["search over shapes, conformers and spins, with the learned potential OrbMol-v2, 3 runs (2 to 16 atoms): 10 to 113 s each on 4 vCPUs (AMD EPYC).", "ωB97X-D3(BJ) relaxations and vibrations, and single points in four functionals, in PySCF, 2 runs (14 to 16 atoms): 1,414 to 2,916 s each on 8 vCPUs (AMD EPYC).", "ωB97X-D3(BJ) relaxations and vibrations, and single points in four functionals, in PySCF (2 atoms): 8 s on 4 vCPUs (AMD EPYC).", "search for a reaction's path, with the learned potential OrbMol-v2, 2 runs (16 atoms): 349 to 424 s each on 16 vCPUs (AMD EPYC).", "ωB97X-D3(BJ) single points along a path, in PySCF, 2 runs (16 atoms): 934 to 1,046 s each on 8 vCPUs (AMD EPYC, Intel Xeon).", "ωB97X-D3(BJ) relaxation of a complex, its vibrations, and single points in four functionals, in PySCF (16 atoms): 1,500 s on 8 vCPUs (AMD EPYC).", "CCSD(T) in a triple-zeta basis, and MP2 in that and a quadruple-zeta one, in PySCF, 2 runs (14 to 16 atoms): 3,578 to 9,643 s each on 32 vCPUs (AMD EPYC).", "CCSD(T) in a triple-zeta basis, and MP2 in that and a quadruple-zeta one, in PySCF (2 atoms): 4 s on 4 vCPUs (AMD EPYC)."]}